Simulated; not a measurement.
{"material": "amorphous Ta₄₄Si₂₄Al₁₉Sc₁₃ oxide", "family": "silicate, aluminate and oxynitride glasses", "design": {"Al": 19, "Mg": 0, "Sr": 0, "La": 0, "Y": 0, "Sc": 13, "Ta": 44, "Ti": 0, "nitrogen": 0}, "nominal_atomic_percent": {"Ta": 14.38, "Si": 7.84, "Al": 6.21, "Sc": 4.25, "O": 67.32}, "method": "One small cell of this glass, which a learned potential quenched from the melt. r²SCAN in the DFT code relaxed the atoms without spin, in a cell whose volume the potential had set, and HSE06 was run on the result. A gap lies between a cell's highest filled and lowest empty levels at Γ, so tail and defect states count. The formation energy is from the elements' crystals and O₂ and N₂ molecules, with no correction. The quench is many orders of magnitude faster than any real melt's, and the glass has no hydrogen or pores, so a deposited film may be denser or lighter. This composition may crystallise or unmix when it is really melted.", "check_against_measurements": "None of these values has been checked against measurements.", "atoms_in_the_cell": {"Al": 5, "O": 54, "Sc": 3, "Si": 6, "Ta": 12}, "shows_crystalline_order": false, "formation_energy_ev_per_atom": -3.035, "r2scan_gap_ev": 3.583, "hse06_gap_ev": 4.653, "relaxation": {"converged": true, "steps": 9, "energy_change_ev": -0.258, "largest_force_left_ev_per_angstrom": 0.046}, "structure_from_the_learned_potential": {"cubic_cell_side_angstrom": 10.448, "positions_angstrom": {"Al": [[8.639, 9.01, 8.11], [10.319, 3.191, 5.245], [5.552, 3.933, 1.263], [7.171, 2.818, 3.264], [3.889, 9.599, 4.285]], "O": [[4.784, 6.776, 9.01], [7.154, 8.111, 8.297], [0.388, 8.657, 2.455], [8.778, 9.784, 9.712], [7.445, 5.993, 10.199], [2.222, 9.151, 4.299], [9.34, 1.751, 5.449], [7.107, 4.407, 1.955], [2.989, 2.356, 2.296], [7.042, 9.112, 5.056], [8.557, 10.048, 2.727], [10.265, 0.689, 0.89], [2.49, 7.887, 7.903], [5.565, 6.734, 1.224], [9.705, 6.17, 1.87], [0.872, 0.749, 3.282], [5.785, 1.769, 7.22], [4.273, 4.817, 2.204], [10.171, 4.754, 8.994], [5.812, 3.523, 10.018], [10.054, 9.506, 4.812], [7.238, 4.011, 4.583], [8.24, 2.213, 8.645], [9.48, 4.663, 5.878], [8.778, 2.482, 2.528], [8.54, 10.251, 6.855], [2.643, 9.668, 9.965], [4.357, 0.137, 2.974], [0.561, 3.364, 0.788], [1.52, 5.686, 0.161], [4.61, 10.336, 8.443], [2.112, 6.033, 2.924], [5.308, 9.067, 0.046], [1.907, 5.531, 7.11], [2.884, 7.734, 1.271], [2.98, 3.774, 5.276], [4.196, 4.493, 7.651], [2.051, 3.52, 9.05], [0.632, 3.412, 3.68], [10.06, 7.868, 7.954], [3.236, 1.668, 7.137], [7.191, 4.353, 7.257], [7.075, 1.317, 4.223], [0.635, 0.01, 8.132], [7.059, 6.752, 3.346], [0.746, 2.845, 6.741], [7.616, 6.4, 5.894], [5.613, 2.431, 2.25], [4.839, 6.888, 6.1], [4.338, 0.994, 0.472], [4.503, 10.183, 5.804], [0.366, 8.233, 0.097], [4.632, 7.936, 3.765], [7.82, 8.103, 1.005]], "Sc": [[10.384, 5.885, 7.452], [2.626, 3.968, 3.373], [9.709, 1.355, 7.484]], "Si": [[0.806, 9.637, 3.756], [4.279, 1.42, 2.052], [4.535, 0.699, 7.067], [0.946, 4.284, 9.941], [7.828, 4.789, 5.824], [4.202, 10.14, 9.985]], "Ta": [[1.253, 8.909, 8.891], [6.312, 7.554, 9.856], [2.59, 3.434, 7.118], [4.048, 6.775, 2.321], [7.805, 6.179, 1.635], [0.068, 2.129, 2.149], [6.349, 7.441, 4.937], [6.613, 2.991, 8.396], [3.725, 6.357, 7.502], [8.346, 0.096, 4.767], [9.309, 9.476, 1.068], [1.041, 6.916, 1.53]]}}, "structure_relaxed_by_dft": {"cubic_cell_side_angstrom": 10.448, "positions_angstrom": {"Al": [[8.653, 9.009, 8.125], [10.318, 3.177, 5.227], [5.549, 3.95, 1.247], [7.168, 2.794, 3.236], [3.887, 9.631, 4.296]], "O": [[4.764, 6.783, 9.006], [7.144, 8.156, 8.352], [0.388, 8.656, 2.479], [8.891, 9.767, 9.706], [7.4, 5.975, 10.205], [2.234, 9.154, 4.315], [9.359, 1.717, 5.439], [7.106, 4.414, 1.963], [2.923, 2.371, 2.274], [7.043, 9.073, 5.115], [8.566, 10.036, 2.761], [10.294, 0.642, 0.93], [2.431, 7.858, 7.957], [5.6, 6.737, 1.265], [9.691, 6.161, 1.88], [0.834, 0.752, 3.312], [5.875, 1.702, 7.31], [4.229, 4.84, 2.145], [10.198, 4.858, 8.957], [5.849, 3.49, 10.016], [10.075, 9.503, 4.849], [7.214, 3.976, 4.57], [8.344, 2.202, 8.679], [9.457, 4.661, 5.853], [8.807, 2.457, 2.529], [8.54, 10.258, 6.876], [2.607, 9.683, 9.968], [4.32, 0.176, 2.981], [0.482, 3.351, 0.714], [1.501, 5.649, 0.234], [4.596, 10.289, 8.459], [2.134, 6.084, 2.96], [5.255, 9.051, 0.104], [1.895, 5.537, 7.051], [2.879, 7.736, 1.252], [2.968, 3.791, 5.251], [4.173, 4.55, 7.612], [2.049, 3.569, 9.016], [0.631, 3.416, 3.663], [10.065, 7.877, 7.944], [3.322, 1.722, 7.152], [7.191, 4.296, 7.246], [7.105, 1.285, 4.196], [0.722, 10.448, 8.043], [7.084, 6.796, 3.351], [0.754, 2.863, 6.72], [7.528, 6.357, 5.9], [5.567, 2.452, 2.25], [4.775, 6.921, 6.087], [4.303, 1.013, 0.46], [4.518, 10.205, 5.814], [0.367, 8.198, 0.123], [4.645, 7.95, 3.747], [7.834, 8.096, 0.961]], "Sc": [[10.407, 5.929, 7.388], [2.596, 3.989, 3.369], [9.772, 1.319, 7.461]], "Si": [[0.817, 9.649, 3.783], [4.229, 1.44, 2.038], [4.577, 0.695, 7.1], [0.93, 4.292, 9.911], [7.808, 4.75, 5.807], [4.167, 10.126, 10.007]], "Ta": [[1.215, 8.917, 8.902], [6.271, 7.571, 9.859], [2.589, 3.444, 7.088], [4.046, 6.807, 2.288], [7.799, 6.191, 1.611], [0.095, 2.122, 2.128], [6.325, 7.438, 4.917], [6.713, 2.947, 8.435], [3.694, 6.371, 7.494], [8.37, 0.069, 4.762], [9.352, 9.448, 1.1], [1.034, 6.899, 1.567]]}}, "run_times": ["a learned potential's quench at 7 K/ps in LAMMPS, 4 melts to a run, 4 runs (398 to 401 atoms): 2,949 to 3,290 s each on 4 vCPUs (AMD EPYC, Intel Xeon).", "a learned potential's quench of 6 small cells in LAMMPS (80 atoms): 197 s on 4 vCPUs (AMD EPYC).", "r²SCAN relaxation, 6 runs (79 to 82 atoms): 25 to 195 s each on 16 vCPUs (AMD EPYC, Intel Xeon).", "r²SCAN single point, 6 runs (79 to 82 atoms): 9 to 17 s each on 16 vCPUs (AMD EPYC, Intel Xeon).", "HSE06 single point, 6 runs (79 to 82 atoms): 15 to 38 s each on 16 vCPUs (AMD EPYC, Intel Xeon)."]}